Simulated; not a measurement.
{"film": "amorphous Ga–Zn oxide (Ga:Zn = 1:5)", "defect": "a doubly ionised oxygen vacancy", "series": "Oxygen vacancies in whole cells of amorphous In–Ga–Zn oxides, from film to film", "method": "Plane-wave PAW DFT in our DFT code, at the one k-point (¼, ¼, ¼) and at the film's own fixed lattice. r²SCAN found the structures, with the middle of a smooth cutoff at 330 eV in the searches and then at 540 eV. HSE06, DD-PBE0 and HISS are single points at those structures, at 510 eV. DD-PBE0 has 1/ε∞ = 0.288 of exact exchange, by the film's calculated ε∞, and HISS is a double range-separated hybrid. An even number of electrons was relaxed without spin, and then tested for a lower magnetic state in r²SCAN, but not in the hybrids. \"HSE06, relaxed\" has each structure converged again in HSE06. The search alone was at the k-point (½, ½, ½). A site is named by the metals about its O in the perfect film. A vacancy's site is the O's place that is left over when all O are matched to those by the least movement. The vacancy was relaxed at every O, and again with each near O halfway into it. Further starts came from a learned potential, which relaxed nine hard shakes at every O, and annealed the 16 lowest sites for 16 ps at up to 900 K. The neutral vacancy was relaxed at every O and about the lowest ionised forms, with metals drawn together, but had no anneal of its own, which may raise the level. A neutral form counts only if it keeps its electrons, though one that gives them to the conduction band may lie lower. A minimum or a hop wasn't kept if its atoms that move over 0.5 Å (16 or more, for a neutral form) form a chain across the cell, and so join their own images. A glass can relax for good when it's disturbed. So at low or limiting minima the defect was undone and the film relaxed, and any gain of over 0.05 eV was added back there, and at each minimum that is nearer to that film than to the first. That test can miss a gain, so a low site may still owe some of its depth to one. It can also find a gain that a form hadn't taken, which puts that form too high. A vacancy's O was put back in its own place and in other holes, 24 of them for the lowest sites. Hops between those minima were then tried in rounds, the likeliest to carry the flow first, by nudged elastic bands, and each saddle was converged and relaxed down both sides. It gets the lesser of their gains, and lies no lower than either. A converged elastic band also joins its own ends, at its top, and a low one that failed to was run longer, with twice the images. A band can step over a narrow saddle or a gain, or pass through a minimum or a hop that spans the cell, and so may join its ends too low. A minimum's chain across the cell was counted from the first film. But once the search had ended, up to two refused minima of charge +2 were tested further, if they lay over 0.05 eV under the lowest and had no chain as counted from a film that had relaxed for good. Each was kept if it stayed that low after more tests for a gain, and also after allowing for its change against plain vacancies in a cell four times as large. A gain that those tests found was also added back at any kept minimum that is nearer to its film than to every earlier one. The long-range barrier is the top of the lowest way that was found from a site to its own periodic image, over the cell's lowest site, without the zero-point energy. The diffusivity D is that of one defect in equilibrium on the whole periodic network, as the mean of three axes. The search aims at the lowest way in any direction, so D is often that of one channel, which repeats from cell to cell. Rates are from harmonic transition-state theory with quantum modes and no thermal expansion, times Skodje and Truhlar's tunnelling factor for a parabolic barrier. A prefactor is one saddle's rate divided by exp(−barrier/kT), so it includes the zero-point energy, which the barrier leaves out. Every method's rate has r²SCAN's prefactor, in which any other mode within 15 cm⁻¹ of zero counts as 15. The modes are the whole cell's, at the search's settings. A site's share of the time includes its vibrations' free energy, and a rate from the lowest site counts only for that site's share. Only the sites and saddles that matter most were converged at 540 eV, and have their own hybrids and modes. The rest keep the search's energies, moved as those moved on average, though a hybrid can reorder them by a few tenths of an eV. A linear fit of ours, of the hybrids' energies to interatomic distances, then picked any further minima of charge +2 that a hybrid might put under the lowest, and up to three of those were converged too. One was passed over if it lay in another relaxed film, or if its own or a neighbour's undoing showed a gain in r²SCAN, or by that fit one of over half its depth in a hybrid. No value is the fit's. It also picked saddles to converge, where their assumed heights made a hybrid's way across seem too low or too high. A step's free energy is never taken as lower than that of either end. Where unconverged minima more than halved D in that way, the weightiest were converged too. A missed hop would make D too low, and a missed deeper site too high. A real film also has rarer and deeper sites than one cell, and other defects that trap, so fewer defects should move more slowly there. A formation energy has the Fermi level at the same method's conduction edge, with the atoms at rest, counts O from ½O₂ and H from ½H₂, and has Kumagai and Oba's correction for a charge's images, as the mean over the cell's converged structures at that charge. The level is the Fermi level at which the lowest forms that were found at the two charges tie, wherever they lie in the cell. It's counted from that edge, so one in the gap is negative. D is the vacancy's, as the net flow of O that it carries, and not a tracer's. D at the edge is for the Fermi level at the conduction edge, if the ionised vacancy freely becomes the cell's lowest neutral one, which is assumed not to move. That one's hops would raise it, and a lower neutral form would lower it. It leaves out the charge +1, and the change in vibrations between those two. In, Ga and Zn count as bonded to O within 2.65, 2.35 and 2.5 Å, and to H within 2.45, 2.2 and 2.25. A bond to O is broken or made if it passes that by 0.15 Å on both sides.", "film's_making": "The film is modelled by 7 cubic, periodic and stoichiometric cells of 150 atoms, with no surface and no hydrogen of their own. A learned potential cooled each from a melt, at 30 K/ps from 1,900 to 700 K, at no pressure. Most compositions were cooled more slowly, but those like this one then tend to crystallise. 1 more of this film's cells was dropped for beginning to crystallise. r²SCAN relaxed the cells to zero pressure, though a cube keeps a shear stress of about 1 GPa, and aged them: it put a vacancy (neutral, and +2) or a proton at each O, or a hydride beside each metal atom, relaxed, undid that and relaxed again, and kept any form that was over 0.04 eV lower with no O–O or metal–metal bond. A wider search can still find lower ones. A sputtered or ALD film isn't made so, and its structure may differ.", "known_errors": "An ionised vacancy's change fills much of so small a cell, so one cell's figures are rough. In six cells of different compositions, r²SCAN's search went on with more starts at every O, about 65% more hops and a longer anneal at 1,000 K. That found a lower way across in three, by 0.10 to 0.32 eV, and moved the barrier by 0.13 eV (root mean square; 9%) and D at 300 °C by 0.9 of a decade. In 12 cells the lowest site and the two weightiest saddles were converged again in a cell eight times as large, in r²SCAN at the lower cutoff and with no new search. The heights of 19 saddles moved by 0.27 eV (root mean square; 19% of the mean barrier), and by up to 0.8, while 5 didn't converge. None of those cells was of lowered density. A minimum that is nearer to several relaxed films than to the first takes the greatest of their gains, which may be too much. At the search's own sites every method takes r²SCAN's gain, which the lowest has in about a third of the cells. Some of a site's depth in a hybrid may be a gain of the film's that r²SCAN lacks. The remaining tests were of single hops in such films. At the full cutoff and with opposite finite differences, 12 hops' r²SCAN prefactors moved by 0.08 of a decade (root mean square; 20%), but the harmonic approximation itself wasn't tested. At the same structures, 31 r²SCAN barriers differed in VASP by 0.05 eV (root mean square; 6%). Against the RPA at the same structures, 36 barriers of defects with H were on average 12% lower in r²SCAN, and 7 to 8% in HSE06 and DD-PBE0, while HISS's scattered by 12%. For 24 of bare vacancies, the root mean square difference was 5% in HSE06 and DD-PBE0, 10% in r²SCAN and 14% in HISS.", "lab_check": "We found no measured barrier or rate that is known to be this defect's, so these values are unchecked. Models of films' anneals and transistors' drift that were built on like calculations have missed their tests against measurements.", "cell": {"name": "cell 6", "atoms": "Ga12 Zn60 O78", "side_Å": 12.24, "film's_density_g/cm³": 5.27, "defects_per_cm³": "5e+20"}, "search": "592 relaxations and 630 tried hops gave 629 minima and 348 saddles that were kept. Of those, 10 sites and 8 tops were converged at 540 eV and kept, which in r²SCAN at 300 °C have 98% of the defect's time and 83% of the resistance. The main ones are given.", "lowest_sites": [{"site": "O 129 (Zn4)", "film's_change": {"furthest_move": "Zn by 2.15 Å", "move_over_0.5_Å": "19 Zn, 17 O and 2 Ga", "bonds_broken": "3 Ga–O and 22 Zn–O", "bonds_made": "1 Ga–O and 23 Zn–O"}, "over_the_lowest_eV": {"r²SCAN": 0.0, "HSE06": 0.0, "DD-PBE0": 0.0, "HISS": 0.0, "HSE06, relaxed": 0.0}, "share_of_the_defect's_time_in_r²SCAN": {"100 °C": "100%", "400 °C": "57%"}, "notes": ["The site and the change that are given are counted from the first film, by which this form spans the cell. It lies nearer to a film that has itself relaxed, in which it's the vacancy of an O on Zn5, 7.7 Å from that site, and moves one atom by over 0.5 Å. It was kept after the search had ended, so no hop from it or neutral form about it was tried, and the barrier and D take the search's way across, which wasn't sought in its own film.", "In r²SCAN at the search's settings it lies 0.33 eV (21% of the long-range barrier) under the lowest site that the search kept. Relaxed again in a cell four times as large, where its form may change, it rises by 0.06 eV (4%) against plain vacancies, which isn't included.", "Its own film has gained 0.17 eV in the search's r²SCAN, and at the higher cutoffs 0.12 eV in r²SCAN, 0.13 eV in HSE06, 0.16 eV in DD-PBE0 and 0.37 eV in HISS. Each method had its own gain added back, with HSE06's for relaxed HSE06. A further 0.09 eV was added in every method, for a lower film that its own or another minimum's test found. For D that gain is a free energy, with both films' vibrations, and is never under zero. The search's own sites lack those corrections, so their shares of the time don't quite compare, and for D at the edge the neutral form has the vibrations of the lowest of them."]}, {"site": "O 78 (Zn4)", "film's_change": {"furthest_move": "O by 1.57 Å", "move_over_0.5_Å": "5 O and 7 Zn", "bonds_broken": "2 Ga–O and 8 Zn–O", "bonds_made": "1 Ga–O and 8 Zn–O"}, "over_the_lowest_eV": {"r²SCAN": 0.35, "HSE06": 0.35, "DD-PBE0": 0.33, "HISS": 0.28, "HSE06, relaxed": 0.35}, "share_of_the_defect's_time_in_r²SCAN": {"100 °C": "0%", "400 °C": "2%"}, "notes": ["Here or in a minimum beside it the film itself has relaxed for good, for which 0.21 eV, from the search, was added to every method's energy."]}], "lowest_way_across_in_r²SCAN": {"steps": 17, "sites": "O 110 (Zn4), O 93 (Zn4), O 135 (Zn5), O 78 (Zn4), O 126 (Ga2Zn), O 122 (GaZn3), O 82 (Ga2Zn2), O 110 (Zn4)"}, "limiting_steps": [{"step": "O moves into the vacancy", "top": "a saddle", "sites": ["Ga2Zn2", "Zn4"], "O_moves_Å": 2.08, "film's_change": {"furthest_move": "O by 2.08 Å", "move_over_0.5_Å": "5 O and 1 Zn", "bonds_broken": "7 Zn–O", "bonds_made": "1 Ga–O and 5 Zn–O"}, "moving_O's_metals": "Zn at 1.86 Å (4 O), Zn at 2.15 Å (5 O), Zn at 2.17 Å (5 O)", "atoms_within_3.5_Å_of_the_moving_O_xyz": "O 0.00 0.00 0.00; Zn 0.28 1.78 -0.47; Zn -0.79 -1.79 0.88; Zn 1.42 0.21 1.63; Ga 0.03 -1.42 -1.99; Zn -2.04 0.50 1.64; O -2.55 -0.95 0.53; O 0.46 -1.42 2.39; O -0.19 -2.73 -0.69; O 1.30 2.17 1.40; O -1.34 -0.40 -2.63; O 1.82 -0.94 -2.29; O 3.13 -0.17 0.68; Zn -2.85 -0.69 -1.33; O -1.06 3.21 0.23; Ga 3.11 -1.05 -0.89", "imaginary_wavenumber_cm⁻¹": 160, "over_the_lowest_site_eV": {"r²SCAN": 1.57, "HSE06": 1.65, "DD-PBE0": 1.65, "HISS": 1.7, "HSE06, relaxed": 1.64}, "prefactor_from_r²SCAN's_lowest_site_THz": {"100 °C": 360.0, "200 °C": 380.0, "300 °C": 400.0, "400 °C": 400.0}, "share_of_the_network's_resistance_in_r²SCAN": {"100 °C": "59%", "400 °C": "20%"}, "sets_the_barrier_in": ["r²SCAN", "HSE06", "DD-PBE0", "HISS", "HSE06, relaxed"]}, {"step": "O moves into the vacancy", "top": "a saddle", "sites": ["Ga3", "Zn4"], "O_moves_Å": 2.22, "film's_change": {"furthest_move": "O by 2.22 Å", "move_over_0.5_Å": "8 O, 3 Zn and 1 Ga", "bonds_broken": "1 Ga–O and 11 Zn–O", "bonds_made": "2 Ga–O and 13 Zn–O"}, "moving_O's_metals": "Zn at 1.84 Å (4 O), Zn at 2.02 Å (4 O), Zn at 2.37 Å (4 O), Zn at 2.44 Å (4 O)", "atoms_within_3.5_Å_of_the_moving_O_xyz": "O 0.00 0.00 0.00; Zn 0.97 1.55 -0.20; Zn 0.06 -1.77 0.96; Zn -1.37 0.17 1.93; Zn -2.10 -0.89 -0.87; O -1.88 -1.40 0.95; Ga 0.63 -1.72 -2.03; O -2.41 1.07 -1.29; O 0.50 -2.87 -0.56; O -0.63 -0.68 -2.89; O -0.36 3.03 0.57; O 1.95 1.84 1.66; Zn -2.19 2.26 0.20; Ga -1.24 1.08 -2.73; O 1.19 -1.60 2.52; Zn 2.35 0.03 2.25; O 2.45 -1.20 -2.06", "imaginary_wavenumber_cm⁻¹": 163, "over_the_lowest_site_eV": {"r²SCAN": 1.67, "HSE06": 1.76, "DD-PBE0": 1.77, "HISS": 1.8, "HSE06, relaxed": 1.76}, "prefactor_from_r²SCAN's_lowest_site_THz": {"100 °C": 1600.0, "200 °C": 1700.0, "300 °C": 1700.0, "400 °C": 1700.0}, "share_of_the_network's_resistance_in_r²SCAN": {"100 °C": "9%", "400 °C": "12%"}}, {"step": "O moves into the vacancy", "top": "a saddle", "sites": ["Ga2Zn2", "Zn4"], "O_moves_Å": 1.87, "film's_change": {"furthest_move": "O by 1.87 Å", "move_over_0.5_Å": "2 O and 1 Zn", "bonds_broken": "3 Zn–O", "bonds_made": "1 Ga–O and 4 Zn–O"}, "moving_O's_metals": "Zn at 1.84 Å (4 O), Zn at 2.11 Å (4 O), Zn at 2.42 Å (5 O), Zn at 2.49 Å (4 O)", "atoms_within_3.5_Å_of_the_moving_O_xyz": "O 0.00 0.00 0.00; Zn 0.93 1.56 -0.31; Zn -1.21 0.24 1.71; Zn -0.24 -2.15 1.09; Zn -2.15 -0.80 -0.96; O -2.00 -1.30 0.84; Ga 0.60 -1.65 -1.98; O 0.44 -2.86 -0.57; O -2.40 1.12 -1.44; Zn 2.26 0.02 2.10; O 1.92 1.86 1.58; O -0.51 -0.55 -3.03; O -0.36 3.07 0.46; O 1.14 -1.61 2.46; Zn -2.20 2.32 0.07; O 2.42 -1.15 -2.09; Ga -1.28 1.16 -2.93", "imaginary_wavenumber_cm⁻¹": 78, "over_the_lowest_site_eV": {"r²SCAN": 1.67, "HSE06": 1.8, "DD-PBE0": 1.82, "HISS": 1.91, "HSE06, relaxed": 1.8}, "prefactor_from_r²SCAN's_lowest_site_THz": {"100 °C": 1400.0, "200 °C": 1300.0, "300 °C": 1300.0, "400 °C": 1300.0}, "share_of_the_network's_resistance_in_r²SCAN": {"100 °C": "9%", "400 °C": "10%"}}], "long-range_barrier_eV": {"r²SCAN": 1.57, "HSE06": 1.65, "DD-PBE0": 1.65, "HISS": 1.7, "HSE06, relaxed": 1.64}, "its_range_across_methods": {"eV": 0.13, "percent_of_their_mean": 8}, "that_barrier_plus_the_lowest_site's_formation_energy_eV": {"r²SCAN": 3.55, "HSE06": 3.91, "DD-PBE0": 4.85, "HISS": 4.91, "HSE06, relaxed": 3.92}, "plainly_relaxed_vacancies_over_the_lowest_site_in_r²SCAN_eV": {"least": 0.34, "median": 1.56}, "level_(+2/0)_between_the_lowest_forms,_from_the_conduction_edge_eV": {"r²SCAN": 0.44, "HSE06": 0.23, "DD-PBE0": -0.2, "HISS": -0.05, "HSE06, relaxed": 0.22}, "diffusivity": {"100 °C": {"log10_of_D_in_cm²/s": {"r²SCAN": -20.7, "HSE06": -21.8, "DD-PBE0": -21.9, "HISS": -22.5, "HSE06, relaxed": -21.8}, "range_in_decades": 1.8, "log10_of_D_at_the_edge": {"r²SCAN": -20.7, "HSE06": -21.8, "DD-PBE0": -28.4, "HISS": -25.1, "HSE06, relaxed": -21.8}}, "200 °C": {"log10_of_D_in_cm²/s": {"r²SCAN": -16.1, "HSE06": -17.0, "DD-PBE0": -17.1, "HISS": -17.5, "HSE06, relaxed": -17.0}, "range_in_decades": 1.4, "log10_of_D_at_the_edge": {"r²SCAN": -16.1, "HSE06": -17.0, "DD-PBE0": -22.4, "HISS": -19.8, "HSE06, relaxed": -17.0}}, "300 °C": {"log10_of_D_in_cm²/s": {"r²SCAN": -13.1, "HSE06": -13.9, "DD-PBE0": -13.9, "HISS": -14.3, "HSE06, relaxed": -13.9}, "range_in_decades": 1.1, "log10_of_D_at_the_edge": {"r²SCAN": -13.1, "HSE06": -13.9, "HSE06, relaxed": -13.9}}, "400 °C": {"log10_of_D_in_cm²/s": {"r²SCAN": -11.2, "HSE06": -11.7, "DD-PBE0": -11.8, "HISS": -12.0, "HSE06, relaxed": -11.7}, "range_in_decades": 0.8, "log10_of_D_at_the_edge": {"r²SCAN": -11.2, "HSE06": -11.7, "DD-PBE0": -15.7, "HISS": -13.8, "HSE06, relaxed": -11.7}}}, "Arrhenius_fit_of_D": {"activation_energy_eV": {"r²SCAN": 1.58, "HSE06": 1.68, "DD-PBE0": 1.69, "HISS": 1.75, "HSE06, relaxed": 1.68}, "log10_of_D0_in_cm²/s": {"r²SCAN": 0.7, "HSE06": 0.9, "DD-PBE0": 0.9, "HISS": 1.1, "HSE06, relaxed": 0.9}}, "notes": ["The defect was undone at 62 minima of charge +2, and gains of up to 1.04 eV were added back at 155 of all 629. Without that, r²SCAN's barrier in the search would be 1.81 eV and not 1.56.", "At 1 of these sites and saddles the modes failed, or didn't suit a minimum or a saddle, so the others' stand in."], "run_times": ["rough r²SCAN relaxations of a search, in our DFT code, 239 runs (150 atoms): 24 to 1,583 s each on 4 vCPUs (AMD EPYC, Intel Xeon).", "rough r²SCAN searches for saddles, from guesses or nudged elastic bands, with their descents, in our DFT code, 630 runs (149 atoms): 62 to 4,042 s each on 4 vCPUs (AMD EPYC, Intel Xeon).", "rough r²SCAN nudged elastic bands with twice the images, and their saddles and descents, in our DFT code, 4 runs (149 atoms): 731 to 1,461 s each on 8 vCPUs (AMD EPYC).", "rough r²SCAN relaxations of a search, in our DFT code, 35 runs (150 atoms): 45 to 800 s each on 8 vCPUs (AMD EPYC, Intel Xeon).", "rough r²SCAN relaxations in a cell four times as large, in our DFT code, 6 runs (599 to 600 atoms): 103 to 526 s each on 16 vCPUs (AMD EPYC, Intel Xeon).", "r²SCAN relaxation and single point, in our DFT code, 11 runs (149 to 150 atoms): 126 to 400 s each on 8 vCPUs (AMD EPYC, Intel Xeon).", "single points in HSE06, DD-PBE0, HISS, with the search for lower states, in our DFT code, 15 runs (149 atoms): 472 to 2,009 s each on 16 vCPUs (AMD EPYC, Intel Xeon).", "HSE06 relaxation and single point, in our DFT code, 7 runs (149 atoms): 248 to 1,133 s each on 16 vCPUs (AMD EPYC, Intel Xeon).", "the whole cell's rough r²SCAN force constants, by finite differences, in our DFT code, 9 runs (149 atoms): 4,480 to 8,342 s each on 4 vCPUs (AMD EPYC, Intel Xeon).", "r²SCAN saddle search and single point, in our DFT code, 8 runs (149 atoms): 164 to 462 s each on 8 vCPUs (AMD EPYC, Intel Xeon).", "HSE06 saddle search and single point, in our DFT code, 8 runs (149 atoms): 321 to 1,787 s each on 16 vCPUs (AMD EPYC, Intel Xeon).", "the whole cell's rough r²SCAN force constants, by finite differences, in our DFT code, 11 runs (149 to 150 atoms): 98 to 139 s each on one H100.", "single points in HSE06, DD-PBE0, HISS, with the search for lower states, in our DFT code, 4 runs (149 to 150 atoms): 36 to 120 s each on one H100.", "HSE06 relaxation and single point, in our DFT code, 3 runs (149 atoms): 18 to 25 s each on one H100.", "the molecule O₂ in each method, in our DFT code (2 atoms): 270 s on 8 vCPUs (AMD EPYC)."]}